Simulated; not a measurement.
{"material": "P4/mmm TiAlN₂(001) [rock salt (100)] on Pm-3m SrTiO₃(100)", "family": "metals on semiconductors and insulators", "design": {"substrate": "SrTiO3", "film": "TiAlN2", "fit": 1}, "method": "One abrupt interface between two stoichiometric slabs in vacuum, at 0 K, with the film strained to the substrate. Indices are on the axes of each space group's standard setting. Each crystal was relaxed beforehand in r²SCAN+rVV10 in VASP. The learned potential PET-MAD ranked its faces and endings, and with D3 chose the arrangement, and but for magnetic metals and some other magnets set the film's thinning and inner displacements and each slab's far face, which DFT holds as they are. r²SCAN+rVV10 in our DFT code (PAW, 480 eV, dipole correction) relaxed up to 6 Å on each side of the interface, and the same atoms of each slab alone, for up to three pairs of endings. The values are those of the pair with the highest work of separation less the cost of its two cuts, which is the potential's less what the bare slabs gain in DFT. Band edges are those of the unstrained bulk crystals in HSE06, plus any spin–orbit shift from r²SCAN in VASP, lined up by the atoms' potentials in each slab's middle, and followed to the interface along any field there.", "check_against_measurements": {"summary": "The barriers were compared with published measurements on 249 pairs, whatever face was measured and with a pair's two barriers related by its measured gap, and were 0.45 eV off for electrons and 0.53 for holes (root mean square), with the largest misses on wide gaps. Their differences between two substrates under one metal beat predicting none, though for electrons only narrowly without the gaps of over 5 eV, but those between two metals on one substrate didn't: they were 0.44 eV off against 0.38, though 70% of those measured at 0.2 eV or more had the right sign. The works were compared with those of 62 pairs, mostly from liquid drops on ceramics or glass and then raised by 28% (the median by which the solid metals' calculated surface energies exceed their liquids' measured surface tensions), and were 0.76 J/m² too high on average, most of all on nitrides, SiC and diamond, and their differences were worse than predicting none (1.04 against 0.54 J/m²). The dipole is unchecked. Where two metals' barriers were calculated to differ by 0.65 eV or more, the measured difference was typically a third of that, so a ranking of metals is the calculation's, and may not hold in real contacts. The 25 electron barriers that were calculated at 0.6 eV or less, with 1.5 eV or more for holes, were 0.5 eV too low on average. About a fifth of the library was added after this comparison: most of its magnets, ordered alloys and semimetals, every crystal of over 24 atoms, and those with Pr, Nd or a noble gas. Eleven electron barriers with those metals, seven of them Cr's, were then 0.77 eV off, or 0.43 without Cr on BN, which was 2.2 eV too low. Three more were stopped unfinished.", "properties": {"electron barrier": {"bar": "missed, with an error in a change of substrate of 0.63 eV, against a bar of 0.40 and 1.31 for predicting no change", "least_change_taken_as_resolved": "0.65 eV"}, "hole barrier": {"bar": "missed, with an error in a change of substrate of 0.80 eV, against a bar of 0.40 and 1.71 for predicting no change", "least_change_taken_as_resolved": "0.8 eV"}}, "failed": {"a barrier's change between two metals on one substrate": "an error of 0.44 eV, against a bar of 0.40 and 0.38 for predicting no change", "work of separation": "an error in a change of 1.04 J/m², against a bar of 0.45 and 0.54 for predicting no change"}}, "known_limit": "Against measurements of liquid metals on crystals with a gap, this method's works of separation did worse than predicting no change. They are those of ideal, clean faces, and can be many times the measured ones, above all on diamond, SiC and nitrides.", "warnings": ["Under this face, TiAlN₂'s ordered cell has planes with unlike shares of Al and Ti, where a random alloy's are alike. So its bare levels and the values belong to this ordering and ending, and needn't be the alloy's.", "TiAlN₂ is a small ordered cell, which stands for a crystal whose mixed atoms are usually disordered.", "Nothing tests how far the two crystals would react in time, or whether this interface could be grown. Other faces, endings or oxygen contents can give very different values."], "caution": "Some of these results are doubtful; see the notes after them.", "substrate": {"formula": "SrTiO3", "space_group": "Pm-3m", "lattice_lengths_A": [3.902, 3.902, 3.902], "face": "(100)", "cells_in_the_ending": 1, "outer_planes_before_relaxing": "TiO₂, SrO at 2.0 Å", "on_the_relaxed_bare_face": "each element's outermost atom lies at a depth of 0.0 Å for O, 0.1 Å for Ti and 1.8 Å for Sr", "hse06_gap_eV": 3.34, "r2scan_rvv10_gap_without_spin_orbit_coupling_eV": 2.27, "spin_orbit_coupling_included": true, "bare_ionisation_energy_eV": 7.16, "bare_electron_affinity_eV": 3.83}, "film": {"formula": "TiAlN2", "space_group": "P4/mmm", "lattice_lengths_A": [2.923, 2.923, 4.207], "face": "(001)", "cells_in_the_ending": 1, "outer_planes_before_relaxing": "TiN, AlN at 2.1 Å", "on_the_relaxed_bare_face": "each element's outermost atom lies at a depth of 0.0 Å for N, 0.0 Å for Ti and 2.1 Å for Al", "note": "The lattice lengths are the unstrained crystal's, and the bare levels the strained film's.", "bare_work_function_eV": 1.62}, "fit": "9 cells of TiAlN₂(001) on 5 of SrTiO₃(100), with [010] along [012], in 76.1 Å² and 233 atoms; the film is strained by −0.5% and −0.5% in the plane and +0.7% along its normal", "values": {"electron_barrier_eV": 0.13, "hole_barrier_eV": 3.2, "work_of_separation_J_per_m2": 2.17, "shortest_distance_across_A": 1.91, "interface_dipole_eV": -2.34}, "standard_errors": {"electron_barrier_eV": 0.2, "hole_barrier_eV": 0.2, "interface_dipole_eV": 0.2}, "definitions": {"electron_barrier_eV": "The substrate's conduction edge less the Fermi level.", "hole_barrier_eV": "The Fermi level less the substrate's valence edge.", "work_of_separation_J_per_m2": "The energy to part the interface into two relaxed slabs, with the film still strained.", "shortest_distance_across_A": "The shortest distance between an atom of the substrate and one of the film.", "interface_dipole_eV": "How far joining raises the film's levels against the substrate's, from where a common vacuum level puts them.", "standard_errors": "Rough allowances for tied endings, a field in a slab, charge in r²SCAN's bands or a semimetal's gap on the k-mesh. They aren't statistical, and leave out the method's own error."}, "search": ["the learned potential PET-MAD, with D3's dispersion, relaxed 32 placings of 4 pairs of endings, and has a work of separation of 2.12 J/m² for this one", "SrTiO₃ ends, before relaxing and in one cell of its face, in TiO₂, SrO at 2.0 Å", "TiAlN₂ ends, before relaxing and in one cell of its face, in TiN, AlN at 2.1 Å", "TiAlN₂'s indices are on its ordered cell's axes, and its (001) is the (100) face of its parent rock salt"], "other_endings": ["in the same DFT with TiAlN₂ ending in AlN, TiN at 2.1 Å, which ranks 0.11 J/m² behind: electron barrier 0.04 eV, hole barrier 3.29 eV, dipole −1.34 eV and work of separation 2.07 J/m², with a bare work function of 2.53 eV for TiAlN₂ and Al–O nearest across (its joined cell's furthest atom, of O, moved 1.55 Å; less sure, for charge in r²SCAN's own bands, a rearranged joined cell and the start of a reaction or of mixing)", "in the same DFT with SrTiO₃ ending in SrO, TiO₂ at 2.0 Å and TiAlN₂ ending in AlN, TiN at 2.1 Å, which ranks 0.69 J/m² behind: electron barrier 0.15 eV, hole barrier 3.18 eV, dipole +1.12 eV and work of separation 1.50 J/m², with a bare ionisation energy of 4.59 eV for SrTiO₃, a bare work function of 2.53 eV for TiAlN₂ and Al–O nearest across (its joined cell's furthest atom, of Al, moved 0.98 Å; less sure, for charge in r²SCAN's own bands)"], "bonding": "shortest distance across 1.91 Å (Ti–O, the film's atom first); contacts within 1.17 times their covalent radii and 0.7 Å of both atoms' shortest: Ti–O 11.8 per nm² at 1.91–2.09 Å, N–Ti 5.3 per nm² at 2.18–2.70 Å, Ti–Ti 3.9 per nm² at 2.65–2.75 Å", "structure": {"cell_A": [[3.902, 7.804, 0.0], [-7.804, 3.902, 0.0], [0.0, 0.0, 44.8]], "symbols": "Sr O Ti O O Sr O Ti O O Sr O Ti O O Sr O Ti O O Sr O Ti O O Sr O Ti O O Sr O Ti O O Sr O Ti O O Sr O Ti O O Sr O Ti O O Sr O Ti O O Sr O Ti O O Sr O Ti O O Sr O Ti O O Sr O Ti O O Sr O Ti O O Sr O Ti O O Sr O Ti O O Sr O Ti O O Sr O Ti O O Sr O Ti O O Sr O Ti O O Sr O Ti O O Sr O Ti O O Sr O Ti O O Al N Ti N Al N Ti N Al N Ti N Al N Ti N Al N Ti N Al N Ti N Al N Ti N Al N Ti N Al N Ti N Al N Ti N Al N Ti N Al N Ti N Al N Ti N Al N Ti N Al N Ti N Al N Ti N Al N Ti N Al N Ti N Al N Ti N Al N Ti N Al N Ti N Al N Ti N Al N Ti N Al N Ti N Al N Ti N Al N Ti N Al N Ti N", "substrate_atoms": 125, "positions_from_the_learned_potential_A": [[-3.9, 3.9, 7.4], [-1.95, 5.85, 7.19], [-1.95, 5.85, 9.09], [-3.9, 5.85, 9.14], [-1.95, 3.9, 9.14], [-3.9, 3.9, 11.14], [-1.95, 5.85, 11.1], [-1.95, 5.85, 13.04], [-3.9, 5.85, 13.04], [-1.95, 3.9, 13.04], [-3.9, 3.9, 14.99], [-1.95, 5.85, 14.99], [-1.95, 5.85, 16.94], [-3.9, 5.85, 16.94], [-1.95, 3.9, 16.94], [-3.9, 3.9, 18.89], [-1.95, 5.85, 18.89], [-1.91, 5.84, 20.76], [-3.87, 5.85, 20.81], [-1.92, 3.88, 20.76], [-3.82, 3.93, 22.43], [-1.87, 5.56, 22.91], [-1.82, 5.3, 24.8], [-3.64, 4.49, 24.97], [-1.27, 3.31, 25.0], [-3.9, 7.81, 7.4], [-1.95, 9.75, 7.19], [-1.95, 9.76, 9.09], [-3.9, 9.75, 9.14], [-1.95, 7.8, 9.14], [-3.9, 7.8, 11.14], [-1.95, 9.75, 11.1], [-1.95, 9.76, 13.04], [-3.9, 9.76, 13.04], [-1.95, 7.8, 13.04], [-3.9, 7.8, 14.99], [-1.95, 9.76, 14.99], [-1.95, 9.76, 16.94], [-3.9, 9.76, 16.94], [-1.95, 7.8, 16.94], [-3.9, 7.8, 18.89], [-1.95, 9.76, 18.89], [-1.98, 9.77, 20.75], [-3.9, 9.76, 20.8], [-1.93, 7.76, 20.83], [-3.89, 7.91, 22.61], [-2.04, 9.44, 22.77], [-2.14, 10.2, 24.39], [-3.88, 10.43, 24.98], [-2.51, 6.97, 25.08], [-7.8, 3.9, 7.4], [-5.86, 5.85, 7.19], [-5.85, 5.85, 9.09], [-0.0, 1.95, 9.14], [-5.85, 3.9, 9.14], [-7.8, 3.9, 11.14], [-5.85, 5.85, 11.1], [-5.85, 5.85, 13.04], [0.0, 1.95, 13.04], [-5.85, 3.9, 13.04], [0.0, 0.0, 14.99], [-5.85, 5.85, 14.99], [-5.85, 5.85, 16.94], [0.0, 1.95, 16.94], [-5.85, 3.9, 16.94], [0.0, 0.0, 18.89], [-5.85, 5.85, 18.89], [-5.85, 5.88, 20.79], [0.02, 1.97, 21.02], [-5.86, 3.91, 20.89], [-0.31, 0.25, 22.89], [-5.55, 6.19, 22.84], [-5.2, 5.87, 24.61], [-6.8, 5.71, 25.25], [-5.75, 4.0, 23.86], [0.0, 3.9, 7.4], [1.95, 5.85, 7.19], [1.95, 5.85, 9.09], [-0.0, 5.85, 9.14], [-5.85, 7.8, 9.14], [0.0, 3.9, 11.14], [1.95, 5.85, 11.1], [1.95, 5.85, 13.04], [0.0, 5.85, 13.04], [1.95, 3.9, 13.04], [0.0, 3.9, 14.99], [1.95, 5.85, 14.99], [1.95, 5.85, 16.94], [0.0, 5.85, 16.94], [1.95, 3.9, 16.94], [0.0, 3.9, 18.89], [1.95, 5.85, 18.89], [1.96, 5.88, 20.83], [0.01, 5.85, 20.9], [1.96, 3.92, 20.8], [0.17, 3.9, 22.8], [2.01, 5.9, 22.86], [2.0, 5.99, 24.94], [0.1, 5.64, 24.89], [-5.18, 7.92, 24.95], [0.0, 7.81, 7.4], [-1.95, 1.95, 7.19], [-1.95, 1.95, 9.09], [-0.0, 9.75, 9.14], [1.95, 7.8, 9.14], [0.0, 7.8, 11.14], [-1.95, 1.95, 11.1], [-1.95, 1.95, 13.04], [-3.9, 1.95, 13.04], [1.95, 7.8, 13.04], [0.0, 7.8, 14.99], [-1.95, 1.95, 14.99], [-1.95, 1.95, 16.94], [-3.9, 1.95, 16.94], [1.95, 7.8, 16.94], [0.0, 7.8, 18.89], [-1.95, 1.95, 18.89], [-2.0, 1.95, 20.83], [-0.03, 9.77, 20.78], [1.95, 7.82, 20.86], [-0.08, 7.68, 22.83], [-2.27, 1.96, 22.87], [-2.68, 2.05, 24.89], [-0.66, 9.37, 25.05], [1.67, 8.0, 24.91], [-0.49, 1.0, 37.52], [-6.35, 5.55, 37.61], [-6.35, 5.55, 35.44], [-0.5, 1.0, 35.44], [-0.5, 1.0, 33.35], [-6.35, 5.55, 33.35], [-6.35, 5.55, 31.26], [-0.5, 1.0, 31.28], [-0.52, 0.99, 29.19], [-6.35, 5.54, 29.22], [-6.44, 5.53, 27.13], [-0.51, 0.98, 27.27], [0.81, 3.6, 37.52], [-5.05, 8.16, 37.61], [-5.05, 8.15, 35.44], [0.8, 3.6, 35.44], [0.81, 3.6, 33.35], [-5.05, 8.15, 33.35], [-5.05, 8.15, 31.26], [0.8, 3.6, 31.28], [0.79, 3.63, 29.18], [-5.05, 8.15, 29.2], [-5.08, 8.11, 26.95], [0.79, 3.63, 27.27], [2.11, 6.21, 37.52], [-3.75, 10.76, 37.61], [-3.75, 10.75, 35.44], [2.11, 6.2, 35.44], [2.11, 6.2, 33.35], [-3.75, 10.75, 33.35], [-3.75, 10.75, 31.25], [2.11, 6.2, 31.28], [2.1, 6.19, 29.13], [-3.75, 10.73, 29.19], [-3.74, 10.72, 27.03], [2.12, 6.17, 27.12], [-5.7, 3.6, 37.52], [-3.75, 4.25, 37.61], [-3.75, 4.25, 35.44], [-5.7, 3.6, 35.44], [-5.7, 3.6, 33.35], [-3.75, 4.25, 33.35], [-3.75, 4.25, 31.25], [-5.7, 3.6, 31.28], [-5.69, 3.59, 29.15], [-3.75, 4.26, 29.17], [-3.77, 4.28, 26.99], [-5.7, 3.58, 27.13], [-4.4, 6.21, 37.52], [-2.45, 6.85, 37.61], [-2.45, 6.85, 35.44], [-4.4, 6.2, 35.44], [-4.4, 6.2, 33.35], [-2.45, 6.85, 33.35], [-2.45, 6.85, 31.26], [-4.4, 6.2, 31.28], [-4.4, 6.21, 29.14], [-2.46, 6.85, 29.19], [-2.46, 6.94, 27.01], [-4.44, 6.19, 27.13], [-3.1, 8.81, 37.52], [-1.15, 9.46, 37.61], [-1.15, 9.45, 35.44], [-3.1, 8.8, 35.44], [-3.1, 8.8, 33.35], [-1.15, 9.45, 33.35], [-1.14, 9.46, 31.25], [-3.09, 8.8, 31.28], [-3.11, 8.79, 29.16], [-1.12, 9.47, 29.19], [-1.08, 9.43, 27.09], [-3.09, 8.81, 27.21], [-3.1, 2.3, 37.52], [-1.15, 2.95, 37.61], [-1.15, 2.95, 35.44], [-3.1, 2.3, 35.44], [-3.1, 2.3, 33.35], [-1.15, 2.95, 33.35], [-1.15, 2.96, 31.25], [-3.1, 2.3, 31.28], [-3.07, 2.31, 29.13], [-1.17, 2.98, 29.19], [-1.11, 2.97, 26.99], [-3.06, 2.32, 27.11], [-1.8, 4.9, 37.52], [0.15, 5.55, 37.61], [0.16, 5.55, 35.44], [-1.8, 4.9, 35.44], [-1.8, 4.9, 33.35], [0.15, 5.55, 33.35], [0.15, 5.56, 31.26], [-1.8, 4.91, 31.29], [-1.8, 4.92, 29.12], [0.15, 5.57, 29.2], [0.15, 5.58, 26.99], [-1.81, 4.94, 27.11], [-0.49, 7.51, 37.52], [1.45, 8.16, 37.61], [1.46, 8.15, 35.44], [-0.5, 7.5, 35.44], [-0.5, 7.5, 33.35], [1.46, 8.15, 33.35], [1.46, 8.15, 31.26], [-0.5, 7.5, 31.29], [-0.47, 7.5, 29.16], [1.46, 8.15, 29.21], [1.51, 8.14, 26.98], [-0.47, 7.51, 27.23]], "relaxed_positions_A": [[-3.9, 3.9, 7.4], [-1.95, 5.85, 7.19], [-1.95, 5.85, 9.09], [-3.9, 5.85, 9.14], [-1.95, 3.9, 9.14], [-3.9, 3.9, 11.14], [-1.95, 5.85, 11.1], [-1.95, 5.85, 13.04], [-3.9, 5.85, 13.04], [-1.95, 3.9, 13.04], [-3.9, 3.9, 14.99], [-1.95, 5.85, 14.99], [-1.95, 5.85, 16.94], [-3.9, 5.85, 16.94], [-1.95, 3.9, 16.94], [-3.9, 3.9, 18.89], [-1.95, 5.85, 18.89], [-1.92, 5.84, 20.8], [-3.89, 5.84, 20.81], [-1.92, 3.88, 20.78], [-3.83, 3.93, 22.47], [-1.91, 5.62, 22.89], [-1.83, 5.36, 24.81], [-3.69, 4.63, 24.96], [-1.31, 3.4, 24.95], [-3.9, 7.81, 7.4], [-1.95, 9.75, 7.19], [-1.95, 9.76, 9.09], [-3.9, 9.75, 9.14], [-1.95, 7.8, 9.14], [-3.9, 7.8, 11.14], [-1.95, 9.75, 11.1], [-1.95, 9.76, 13.04], [-3.9, 9.76, 13.04], [-1.95, 7.8, 13.04], [-3.9, 7.8, 14.99], [-1.95, 9.76, 14.99], [-1.95, 9.76, 16.94], [-3.9, 9.76, 16.94], [-1.95, 7.8, 16.94], [-3.9, 7.8, 18.89], [-1.95, 9.76, 18.89], [-1.98, 9.77, 20.77], [-3.9, 9.76, 20.81], [-1.94, 7.76, 20.82], [-3.9, 7.9, 22.62], [-2.04, 9.43, 22.77], [-2.13, 10.18, 24.42], [-3.89, 10.4, 24.96], [-2.45, 7.07, 25.12], [-7.8, 3.9, 7.4], [-5.86, 5.85, 7.19], [-5.85, 5.85, 9.09], [-0.0, 1.95, 9.14], [-5.85, 3.9, 9.14], [-7.8, 3.9, 11.14], [-5.85, 5.85, 11.1], [-5.85, 5.85, 13.04], [0.0, 1.95, 13.04], [-5.85, 3.9, 13.04], [0.0, 0.0, 14.99], [-5.85, 5.85, 14.99], [-5.85, 5.85, 16.94], [0.0, 1.95, 16.94], [-5.85, 3.9, 16.94], [0.0, 0.0, 18.89], [-5.85, 5.85, 18.89], [-5.85, 5.89, 20.8], [0.01, 1.96, 21.01], [-5.86, 3.91, 20.91], [-0.28, 0.21, 22.86], [-5.6, 6.19, 22.84], [-5.28, 5.87, 24.62], [-6.9, 5.75, 25.27], [-5.78, 3.99, 23.9], [0.0, 3.9, 7.4], [1.95, 5.85, 7.19], [1.95, 5.85, 9.09], [-0.0, 5.85, 9.14], [-5.85, 7.8, 9.14], [0.0, 3.9, 11.14], [1.95, 5.85, 11.1], [1.95, 5.85, 13.04], [0.0, 5.85, 13.04], [1.95, 3.9, 13.04], [0.0, 3.9, 14.99], [1.95, 5.85, 14.99], [1.95, 5.85, 16.94], [0.0, 5.85, 16.94], [1.95, 3.9, 16.94], [0.0, 3.9, 18.89], [1.95, 5.85, 18.89], [1.95, 5.88, 20.86], [0.01, 5.85, 20.9], [1.96, 3.92, 20.79], [0.14, 3.9, 22.8], [2.02, 5.88, 22.85], [2.0, 5.96, 24.95], [0.09, 5.66, 24.86], [-5.21, 7.91, 24.97], [0.0, 7.81, 7.4], [-1.95, 1.95, 7.19], [-1.95, 1.95, 9.09], [-0.0, 9.75, 9.14], [1.95, 7.8, 9.14], [0.0, 7.8, 11.14], [-1.95, 1.95, 11.1], [-1.95, 1.95, 13.04], [-3.9, 1.95, 13.04], [1.95, 7.8, 13.04], [0.0, 7.8, 14.99], [-1.95, 1.95, 14.99], [-1.95, 1.95, 16.94], [-3.9, 1.95, 16.94], [1.95, 7.8, 16.94], [0.0, 7.8, 18.89], [-1.95, 1.95, 18.89], [-2.0, 1.96, 20.84], [-0.03, 9.77, 20.8], [1.95, 7.82, 20.86], [-0.09, 7.68, 22.84], [-2.21, 1.96, 22.87], [-2.61, 2.0, 24.87], [-0.59, 9.4, 25.01], [1.68, 7.95, 24.88], [-0.49, 1.01, 37.61], [-6.35, 5.56, 37.69], [-6.34, 5.56, 35.53], [-0.49, 1.0, 35.52], [-0.49, 1.0, 33.44], [-6.34, 5.56, 33.44], [-6.33, 5.55, 31.31], [-0.49, 1.01, 31.33], [-0.52, 0.98, 29.22], [-6.34, 5.53, 29.25], [-6.43, 5.51, 27.16], [-0.49, 0.96, 27.29], [0.81, 3.61, 37.61], [-5.05, 8.16, 37.69], [-5.04, 8.16, 35.53], [0.81, 3.61, 35.52], [0.81, 3.61, 33.44], [-5.04, 8.16, 33.44], [-5.04, 8.17, 31.32], [0.8, 3.6, 31.34], [0.78, 3.64, 29.2], [-5.05, 8.16, 29.23], [-5.09, 8.09, 26.95], [0.79, 3.62, 27.27], [2.11, 6.21, 37.61], [-3.74, 10.76, 37.69], [-3.74, 10.76, 35.53], [2.11, 6.21, 35.52], [2.11, 6.21, 33.44], [-3.74, 10.76, 33.44], [-3.75, 10.75, 31.32], [2.11, 6.21, 31.35], [2.11, 6.19, 29.13], [-3.73, 10.73, 29.22], [-3.71, 10.67, 26.96], [2.12, 6.16, 27.12], [-5.69, 3.61, 37.61], [-3.74, 4.26, 37.69], [-3.74, 4.26, 35.53], [-5.69, 3.61, 35.52], [-5.69, 3.61, 33.44], [-3.74, 4.26, 33.44], [-3.73, 4.26, 31.3], [-5.69, 3.6, 31.34], [-5.68, 3.58, 29.17], [-3.74, 4.26, 29.2], [-3.76, 4.31, 26.97], [-5.68, 3.6, 27.12], [-4.39, 6.21, 37.61], [-2.44, 6.86, 37.69], [-2.44, 6.86, 35.53], [-4.39, 6.21, 35.52], [-4.39, 6.21, 33.44], [-2.44, 6.86, 33.44], [-2.45, 6.84, 31.31], [-4.39, 6.21, 31.34], [-4.4, 6.22, 29.18], [-2.45, 6.86, 29.23], [-2.45, 6.96, 27.04], [-4.43, 6.2, 27.16], [-3.09, 8.81, 37.61], [-1.14, 9.46, 37.69], [-1.14, 9.46, 35.53], [-3.09, 8.81, 35.52], [-3.09, 8.81, 33.44], [-1.14, 9.46, 33.44], [-1.12, 9.47, 31.31], [-3.08, 8.8, 31.34], [-3.1, 8.81, 29.19], [-1.11, 9.48, 29.21], [-1.04, 9.45, 27.03], [-3.09, 8.81, 27.23], [-3.09, 2.31, 37.61], [-1.14, 2.96, 37.69], [-1.14, 2.96, 35.53], [-3.09, 2.31, 35.52], [-3.09, 2.31, 33.44], [-1.14, 2.96, 33.44], [-1.16, 2.97, 31.32], [-3.09, 2.3, 31.35], [-3.05, 2.31, 29.13], [-1.16, 2.98, 29.22], [-1.09, 2.94, 26.87], [-3.03, 2.34, 27.11], [-1.79, 4.91, 37.61], [0.16, 5.56, 37.69], [0.16, 5.56, 35.53], [-1.79, 4.91, 35.52], [-1.79, 4.91, 33.44], [0.16, 5.56, 33.44], [0.17, 5.56, 31.32], [-1.79, 4.91, 31.35], [-1.78, 4.92, 29.12], [0.16, 5.57, 29.23], [0.15, 5.59, 26.94], [-1.81, 4.96, 27.11], [-0.49, 7.51, 37.61], [1.46, 8.16, 37.69], [1.46, 8.16, 35.53], [-0.49, 7.51, 35.52], [-0.49, 7.51, 33.44], [1.46, 8.16, 33.44], [1.47, 8.15, 31.33], [-0.49, 7.51, 31.34], [-0.45, 7.51, 29.18], [1.47, 8.15, 29.23], [1.55, 8.14, 26.92], [-0.45, 7.51, 27.23]], "largest_force_eV_per_A": 0.034}, "notes_on_the_results": {"warnings": ["The Fermi level has reached r²SCAN's own conduction band, whose carriers hold it back, so the barriers are less sure. The edges are read just behind the relaxed atoms.", "The joined cell has rearranged, moving an atom of O in SrTiO₃ by 1.3 Å, and another search could end elsewhere.", "The crystals have begun to react or mix, and the values include that. These atoms have lost at least half of their shortest bonds to their own crystal, and are bonded to the other: 2 O of SrTiO₃ (from Ti to Ti)."]}, "run_times": ["structure search with the learned potential PET-MAD and D3 (233 atoms): 594 s on 16 vCPUs (Intel Xeon).", "r²SCAN+rVV10 potentials and edges of a bulk crystal in our DFT code (5 atoms): 4 s on 16 vCPUs (AMD EPYC).", "HSE06 band edges of a bulk crystal in our DFT code (5 atoms): 5 s on 16 vCPUs (Intel Xeon).", "r²SCAN+rVV10 relaxation of a slab in our DFT code, 7 runs (108 to 233 atoms): 75 to 798 s each on 16 vCPUs (Intel Xeon).", "r²SCAN+rVV10 single point of a slab in our DFT code, 3 runs (233 atoms): 192 to 304 s each on 60 vCPUs (AMD EPYC, Intel Xeon).", "r²SCAN+rVV10 single point of a slab in our DFT code, 4 runs (108 to 125 atoms): 79 to 360 s each on 16 vCPUs (Intel Xeon)."]}